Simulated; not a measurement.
{"series": "The 180° wall on (010), with the tetragonal pattern reversed and the polar layers in register, which is locally Pbca, moving so that the threefold oxygens pass through the cations' plane, into the next tetrahedron along c, in bulk HfO₂ that is strained across its polar axis", "what_changes": "the strain along b", "about": "These values are gathered from the members' own records, and the series may have further members that aren't given here. A pair of members is compared in the methods that have both. The methods disagree on it if two put it in opposite orders, each by more than any stated margin, and it's otherwise too close to tell if one is within that margin. Signs are counted likewise. A percentage is null where the mean size is within the margin. Agreement between methods doesn't show that they're right.", "quantities": [{"quantity": "the wall's energy, in mJ/m²", "methods_and_checks": ["Plane-wave PAW DFT at 0 K in the DFT code. r²SCAN+rVV10, r²SCAN and PBEsol each have their own structures, and the LDA and HSE06 are single points on the first's, scaled to their own lattices. No directly measured wall energy was found to check these against."], "members": [{"member": "−3%", "r²SCAN+rVV10": -79.1, "r²SCAN": -67.3, "PBEsol": -69.6, "LDA": -78.3, "HSE06": -59.5}, {"member": "−1.5%", "r²SCAN+rVV10": -56.9, "r²SCAN": -45.5, "PBEsol": -48.6, "LDA": -56.6, "HSE06": -38.1}, {"member": "0%", "r²SCAN+rVV10": -38.5, "r²SCAN": -27.4, "PBEsol": -31.4, "LDA": -39.1, "HSE06": -20.8}, {"member": "+1.5%", "r²SCAN+rVV10": -23.4, "r²SCAN": -12.5, "PBEsol": -17.4, "LDA": -24.8, "HSE06": -6.6}, {"member": "+3%", "r²SCAN+rVV10": -11.0, "r²SCAN": 0.0, "PBEsol": -6.0, "LDA": -13.6, "HSE06": 4.5}], "agreement": {"margin": 2.0, "all methods": {"on_each_member's_sign": {"agree": 4, "disagree": 1}, "on_each_pair's_order": {"agree": 10, "disagree": 0}}, "r²SCAN against r²SCAN+rVV10": {"on_each_member's_sign": {"agree": 4, "disagree": 0, "too_close_to_tell": 1}, "on_each_pair's_order": {"agree": 10, "disagree": 0}, "mean_difference": 11.2, "mean_absolute_difference_as_percent_of_the_mean_size": 26.9, "mean_absolute_difference_in_changes_between_members_as_percent_of_their_mean_size": 1.3}, "PBEsol against r²SCAN+rVV10": {"on_each_member's_sign": {"agree": 5, "disagree": 0}, "on_each_pair's_order": {"agree": 10, "disagree": 0}, "mean_difference": 7.18, "mean_absolute_difference_as_percent_of_the_mean_size": 17.2, "mean_absolute_difference_in_changes_between_members_as_percent_of_their_mean_size": 6.7}, "LDA against r²SCAN+rVV10": {"on_each_member's_sign": {"agree": 5, "disagree": 0}, "on_each_pair's_order": {"agree": 10, "disagree": 0}, "mean_difference": -0.7, "mean_absolute_difference_as_percent_of_the_mean_size": 2.7, "mean_absolute_difference_in_changes_between_members_as_percent_of_their_mean_size": 5.0}, "HSE06 against r²SCAN+rVV10": {"on_each_member's_sign": {"agree": 4, "disagree": 1}, "on_each_pair's_order": {"agree": 10, "disagree": 0}, "mean_difference": 17.7, "mean_absolute_difference_as_percent_of_the_mean_size": 42.3, "mean_absolute_difference_in_changes_between_members_as_percent_of_their_mean_size": 6.0}}}, {"quantity": "the barrier to one step of the whole wall, in mJ/m²", "methods_and_checks": ["Plane-wave PAW DFT at 0 K in the DFT code. r²SCAN+rVV10, r²SCAN and PBEsol each have their own structures, and the LDA and HSE06 are single points on the first's, scaled to their own lattices. These barriers are for a periodic cell, and none has been checked against a measurement. In AlN eight defects' effects on one changed by 100% of their mean size, on average, in a cell of twice the area."], "members": [{"member": "−3%", "note": "In r²SCAN: The band passes a form that lies at least 44 meV below both its ends (12% of its height), which the values leave out. In PBEsol: The band passes a form that lies at least 34 meV below both its ends (10% of its height), which the values leave out. The barrier counts from the wall's own form, and a band can pass a monoclinic layer that lies lower than its images show.", "r²SCAN": 192.0, "PBEsol": 183.2, "LDA": 199.1}, {"member": "−1.5%", "note": "The barrier counts from the wall's own form, and a band can pass a monoclinic layer that lies lower than its images show.", "r²SCAN": 222.9, "PBEsol": 210.7, "LDA": 228.1, "HSE06": 246.7}, {"member": "0%", "note": "The barrier counts from the wall's own form, and a band can pass a monoclinic layer that lies lower than its images show.", "PBEsol": 231.5, "LDA": 244.8, "HSE06": 266.7}, {"member": "+1.5%", "note": "The barrier counts from the wall's own form, and a band can pass a monoclinic layer that lies lower than its images show.", "r²SCAN+rVV10": 250.4, "r²SCAN": 259.9, "LDA": 257.9, "HSE06": 281.6}, {"member": "+3%", "note": "The barrier counts from the wall's own form, and a band can pass a monoclinic layer that lies lower than its images show.", "r²SCAN+rVV10": 261.7, "r²SCAN": 269.5, "LDA": 266.7, "HSE06": 294.2}]}]}